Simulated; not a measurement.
{"reaction": "Zn(C2H5)2 + Al(CH3)3 → Zn(C2H5)(CH3) + Al(C2H5)(CH3)2", "what": "Exchange of ligands in the gas: C2H5 on Zn changes places with CH3 on the Al of Al(CH3)3.", "about": "One reaction of two uncharged molecules in the gas. The first is a precursor for atomic layer or chemical vapour deposition, a fragment of one or the product of its earlier exchanges, and the other a co-reactant, etchant, by-product or radical that it may meet. Such reactions run where doses overlap, and are only analogues of those on a surface. The reaction was listed by rule, so the same pair may react faster in another way, and its molecules may never have been made. Each is taken as a monomer, though some, such as BH3 and many of Al's, dimerise. Formulas show which atoms are joined, and no multiple bonds.", "method": {"program": "PySCF 2.15.1, in Gaussian basis sets with density fitting. Elements beyond Kr have scalar-relativistic core potentials, and lighter ones no relativity.", "search": "The learned potential OrbMol-v2 searched each molecule's shapes, conformers and spins. It sought the path from random guesses with the bonds half made, and by drawing the free molecules together, and followed each saddle down on both sides. Isomers of one complex are taken to interconvert freely.", "structures": "The lowest few forms of each molecule and the lowest path's saddles were relaxed in ωB97X-D3(BJ), in def2-TZVP with def2-SVP on C and H. So were that path's intermediates, and the reactants' complex and the deepest one where the potential binds them by over 34 kJ/mol, in one whole spin. That functional also gave the harmonic vibrations (by finite differences), the dipoles, the Mayer bond orders and the Hirshfeld charges, whose free atoms are spherical, spin-restricted Hartree–Fock ones.", "energies": "Single points on those structures in def2-TZVPD, with no counterpoise correction. ωB97M-V is the main method, and each molecule has the spin that is lowest in it. Open shells are unrestricted, and so is a singlet saddle, pair's complex or molecule with a partly filled d shell, where ωB97X-D3(BJ) finds that lower. Those states were tested for stability only in that functional, from which the others start. The d⁰ molecules of Cr, Ru and Os were tested too, unless a doubt says otherwise, but are taken as open shells only where all four functionals prefer that by 8 kJ/mol or more, since exact exchange favours it. Other singlet molecules are restricted and untested. r²SCAN has no exact exchange, and usually puts barriers too low. Spin–orbit coupling is left out, but for the levels of free O, OH and halogen atoms, which are from separate first-order PBE0 runs in our DFT code.", "CCSD(T)": "On restricted Hartree–Fock orbitals with a frozen core, in def2-TZVPP, plus MP2's change on going to def2-QZVPP. It isn't extrapolated to a complete basis. Transition metals' outer s and p shells, and the d shells of Ga to Br and In to I, are correlated in these valence bases with no counterpoise correction, which overbinds their saddles and complexes (by up to 26 kJ/mol, or 39%, in a few tests in MP2).", "thermal_terms": "Ideal gases at 1 bar, of rigid rotors with unscaled harmonic vibrations, each in one conformer. The entropy of modes under about 100 cm⁻¹ is damped by Grimme's formula. All the methods share these terms."}, "known_errors": ["Against measurements on small molecules, ωB97M-V missed three of our five marks. Its reaction enthalpies are off by 7 kJ/mol on average (8%) in 27 cases with no transition metal, which passed, and by 20 (24%) in 14 with one, which missed. Its 16 rates of abstraction are off threefold on average, which passed. Its 12 other rates are off twentyfold, and their changes between like cases by 106%, which missed. The worst are its only two of transition metals: Ti(NMe2)4 with NH3 is ten million times too slow, for no known reason, and Fe(CO)4 with H2, which changes spin, 20,000 times too fast. Its 20 activation energies are off by 7 kJ/mol (42%), which missed. In that order CCSD(T), which lacks that Ti case, is off by 6%, 16%, elevenfold, eightfold and 21%. Four more cases have no calculated rate. Nearly all the rates are of silanes and germanes, and none is of Mo, W, Ru, Rh or Ir, nor of an exchange between centres, a silylation, an addition to an oxo or a transfer of O.", "In 47 random cases with a rate, most of them small, a separate search from other random starts gave one over ten times higher in 1 (2%), by 300,000 times, and over ten times lower in 2.", "DFT refines only the potential's lowest saddle for a stage, unless that fails. "], "molecules": {"Zn(C2H5)2": {"spin": "singlet", "reacting_bonds": ["Zn–C 1.96 Å, order 0.97"], "charges_e": ["Zn +0.48"], "dipole_D": 0.13, "symmetry_number": 2}, "Al(CH3)3": {"spin": "singlet", "reacting_bonds": ["Al–C 1.96 Å, order 1.05"], "dipole_D": 0.01, "symmetry_number": 6}, "Zn(C2H5)(CH3)": {"spin": "singlet", "reacting_bonds": ["Zn–C 1.94 Å, order 1.01"], "charges_e": ["Zn +0.48"], "dipole_D": 0.09, "symmetry_number": 1}, "Al(C2H5)(CH3)2": {"spin": "singlet", "reacting_bonds": ["Al–C 1.96 Å, order 1.01"], "charges_e": ["Al +0.58"], "dipole_D": 0.1, "symmetry_number": 1}}, "reaction_enthalpy_at_298_K_kJ_mol": {"ωB97M-V": -3.6, "PW6B95-D3(BJ)": -2.8, "PBE0-D3(BJ)": -2.8, "r²SCAN-D4": -2.0, "CCSD(T)": -0.9, "range": "2.7 kJ/mol, of values near zero", "signs": "too near zero to tell"}, "of_which_zero_point_kJ_mol": 0.1, "reaction_entropy_at_298_K_J_mol_K": 13.0, "ωB97M-V_reaction_free_energy_at_1_bar_kJ_mol": {"100 °C": -8.5, "200 °C": -9.9, "300 °C": -11.3, "400 °C": -12.7}, "paths": [{"whole_spin": "singlet", "tries": 240, "path": "The lowest found, which DFT didn't confirm whole, so it has no rate. A lower one may exist.", "stages": [{"no_saddle_in_DFT": "The potential has one between the reactants' complex and the products' complex. DFT converged one from it, but its descents didn't reach those minima.", "electronic_energy_of_the_potentials_saddle_over_the_free_reactants_kJ_mol": {"ωB97M-V": -51.6, "PW6B95-D3(BJ)": -55.4, "PBE0-D3(BJ)": -56.3, "r²SCAN-D4": -59.1, "range": "7.5 kJ/mol, 13% of their mean size", "signs": "agree"}}], "lowest_complexes_found": [{"what": "an intermediate with both the old and the new bonds, off the path that was found", "enthalpy_over_the_free_reactants_at_298_K_kJ_mol": {"ωB97M-V": -49.3, "PW6B95-D3(BJ)": -51.0, "PBE0-D3(BJ)": -54.4, "r²SCAN-D4": -57.7, "range": "8.4 kJ/mol, 16% of their mean size", "signs": "agree"}, "entropy_at_298_K_J_mol_K": -188.3, "parting": ["Zn–C 2.19 Å, order 0.47", "Al–C 2.17 Å, order 0.51"], "forming": ["Zn–C 2.12 Å, order 0.61", "Al–C 2.12 Å, order 0.56"], "charge_on_the_first_reactants_atoms_e": 0.14}, {"what": "the reactants' complex", "enthalpy_over_the_free_reactants_at_298_K_kJ_mol": {"ωB97M-V": -39.7, "PW6B95-D3(BJ)": -44.9, "PBE0-D3(BJ)": -44.2, "r²SCAN-D4": -46.6, "range": "6.9 kJ/mol, 16% of their mean size", "signs": "agree"}, "entropy_at_298_K_J_mol_K": -177.7, "parting": ["Zn–C 2.06 Å, order 0.73", "Al–C 2.01 Å, order 0.92"], "forming": ["Zn–C 2.61 Å, order 0.16", "Al–C 2.29 Å, order 0.32"], "charge_on_the_first_reactants_atoms_e": 0.17}]}], "run_times": ["search over shapes, conformers and spins, with the learned potential OrbMol-v2, 4 runs (12 to 16 atoms): 16 to 41 s each on 4 vCPUs (AMD EPYC, Intel Xeon).", "ωB97X-D3(BJ) relaxations and vibrations, and single points in four functionals, in PySCF (15 atoms): 303 s on 8 vCPUs (AMD EPYC).", "ωB97X-D3(BJ) relaxations and vibrations, and single points in four functionals, in PySCF, 3 runs (12 to 16 atoms): 303 to 486 s each on 4 vCPUs (AMD EPYC, Intel Xeon).", "search for a reaction's path, with the learned potential OrbMol-v2, 2 runs (28 atoms): 2,455 to 3,299 s each on 16 vCPUs (AMD EPYC).", "ωB97X-D3(BJ) saddle search and vibrations, and single points in four functionals, in PySCF (28 atoms): 15,756 s on 8 vCPUs (AMD EPYC).", "ωB97X-D3(BJ) relaxation of a complex, its vibrations, and single points in four functionals, in PySCF, 2 runs (28 atoms): 2,709 to 3,076 s each on 8 vCPUs (AMD EPYC).", "CCSD(T) in a triple-zeta basis, and MP2 in that and a quadruple-zeta one, in PySCF, 2 runs (15 to 16 atoms): 735 to 1,568 s each on 16 vCPUs (AMD EPYC).", "CCSD(T) in a triple-zeta basis, and MP2 in that and a quadruple-zeta one, in PySCF, 2 runs (12 to 13 atoms): 398 to 575 s each on 8 vCPUs (AMD EPYC)."]}